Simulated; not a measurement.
{"series": "On oxides, a metal atom takes 3 Cl and then 1 DME", "what_changes": "the surface", "about": "These values are gathered from the members' own records, and the series may have further members that aren't given here. A pair of members is compared in the methods that have both. The methods disagree on it if two put it in opposite orders, each by more than any stated margin, and it's otherwise too close to tell if one is within that margin. Signs are counted likewise. A percentage is null where the mean size is within the margin. Agreement between methods doesn't show that they're right.", "quantities": [{"quantity": "the energy to take up the last ligand, in eV", "methods_and_checks": ["A model of a step in thermal atomic layer etching. Materials and reagents are varied systematically, so this pair needn't be a known or workable etch. Each value is the energy of its equation's right side less the left, so a large positive one is a very unfavourable step. What isn't in square brackets is a gas. Each gas is the one written molecule, though some would condense or form dimers, as those of Al and Ga do strongly. Plane-wave PAW DFT, with no zero-point terms. Learned potentials proposed the structures, r²SCAN+rVV10 converged them, and any other method is a single point on those. RPBE has no dispersion term, so can put a state that dispersion binds, as it does a large adsorbed molecule, far too high. This sort of step hasn't been checked against measurements on surfaces. With two or more ligands on the atom, one search alone can miss a far lower form. "], "members": [{"member": "bare bixbyite In₂O₃(111)", "note": "[In with 3 Cl, 3 H] + DME → [In with 3 Cl and 1 DME, 3 H]. With 3 Cl, 3 of the surface's own O have changed site. That state's energy includes this, on which the methods can differ much. With 3 Cl, a ligand is mainly bonded to a neighbouring In atom. With 3 Cl and 1 DME, 1 Cl lies under the surface, and no way there was calculated. So that state's energy isn't that of binding on top. With 3 Cl and 1 DME, 2 of the surface's own O have changed site. That state's energy includes this, on which the methods can differ much. DME is 1,2-dimethoxyethane. By a learned potential, the surface with 3 Cl on its In atom and 3 H on its O atoms is metastable by about 1.0 eV.", "r²SCAN+rVV10": -1.1, "HSE06-D3(BJ)": -1.02, "rev-vdW-DF2": -0.92, "RPBE": 0.2, "ωB97M-V": -1.28}, {"member": "bare bixbyite Y₂O₃(111)", "note": "[Y with 3 Cl, 3 H] + DME → [Y with 3 Cl and 1 DME, 3 H]. With 3 Cl, 3 of the surface's own O have changed site. That state's energy includes this, on which the methods can differ much. With 3 Cl and 1 DME, 1 Cl lies under the surface, and no way there was calculated. So that state's energy isn't that of binding on top. With 3 Cl and 1 DME, 2 of the surface's own O have changed site. That state's energy includes this, on which the methods can differ much. DME is 1,2-dimethoxyethane. By a learned potential, the surface with 3 Cl and 1 DME on its Y atom and 3 H on its O atoms is metastable by about 1.1 eV.", "r²SCAN+rVV10": -0.75, "HSE06-D3(BJ)": -0.69, "rev-vdW-DF2": -0.68, "RPBE": 0.25, "ωB97M-V": -0.95}, {"member": "bare α-Al₂O₃(0001)", "note": "[Al with 3 Cl, 3 H] + DME → [Al with 3 Cl and 1 DME, 3 H]. With 3 Cl, the Al atom has moved 5.6 Å from its site. With 3 Cl and 1 DME, the Al atom has moved 4.5 Å from its site, and is already partly removed. In r²SCAN+rVV10 the last DME's uptake costs energy. Only forms that hold it on this Al atom were counted, so that state may be a forced one, whose energy includes the cost of opening the site, or a lower form was missed. The bonds that tie the atom to the surface fall from 3 to 1. DME is 1,2-dimethoxyethane. By a learned potential, the surface with 3 Cl and 1 DME on its Al atom and 3 H on its O atoms is metastable by about 2.7 eV.", "r²SCAN+rVV10": 0.58, "HSE06-D3(BJ)": 0.64, "rev-vdW-DF2": 0.71, "RPBE": 1.93}, {"member": "bare β-Ga₂O₃(010)", "note": "[Ga with 3 Cl, 3 H] + DME → [Ga with 3 Cl and 1 DME, 3 H]. With 3 Cl, 1 of the surface's own O has changed site. That state's energy includes this, on which the methods can differ much. With 3 Cl, the Ga atom has moved 3.7 Å from its site, and is already partly removed. With 3 Cl and 1 DME, 1 of the surface's own O has changed site. That state's energy includes this, on which the methods can differ much. With 3 Cl and 1 DME, the Ga atom has moved 4.2 Å from its site, and is already partly removed. With 3 Cl and 1 DME, a ligand is mainly bonded to a neighbouring Ga atom. DME is 1,2-dimethoxyethane. By a learned potential, the surface with 3 Cl and 1 DME on its Ga atom and 3 H on its O atoms is metastable by about 0.9 eV. The whole face can rebuild to a lower form.", "r²SCAN+rVV10": -1.12, "HSE06-D3(BJ)": -0.93, "rev-vdW-DF2": -0.84, "RPBE": 0.72, "ωB97M-V": -1.22}]}, {"quantity": "the energy for the atom to leave with its ligands, in eV", "methods_and_checks": ["A model of a step in thermal atomic layer etching. Materials and reagents are varied systematically, so this pair needn't be a known or workable etch. Each value is the energy of its equation's right side less the left, so a large positive one is a very unfavourable step. What isn't in square brackets is a gas. Each gas is the one written molecule, though some would condense or form dimers, as those of Al and Ga do strongly. Plane-wave PAW DFT, with no zero-point terms. Learned potentials proposed the structures, r²SCAN+rVV10 converged them, and any other method is a single point on those. RPBE has no dispersion term, so can put a state that dispersion binds, as it does a large adsorbed molecule, far too high. This sort of step hasn't been checked against measurements on surfaces. With two or more ligands on the atom, one search alone can miss a far lower form. "], "members": [{"member": "bare bixbyite In₂O₃(111)", "note": "[In with 3 Cl and 1 DME, 3 H] → [vacancy, 3 H] + InCl₃(DME). With 3 Cl and 1 DME, 1 Cl lies under the surface, and no way there was calculated. So that state's energy isn't that of binding on top. With 3 Cl and 1 DME, 2 of the surface's own O have changed site. That state's energy includes this, on which the methods can differ much. By a learned potential, the surface with 3 Cl and 1 DME on its In atom and 3 H on its O atoms is metastable by about 0.7 eV.", "r²SCAN+rVV10": 3.72, "HSE06-D3(BJ)": 3.62, "rev-vdW-DF2": 2.9, "ωB97M-V": 3.92}, {"member": "bare bixbyite Y₂O₃(111)", "note": "[Y with 3 Cl and 1 DME, 3 H] → [vacancy, 3 H] + YCl₃(DME). With 3 Cl and 1 DME, 1 Cl lies under the surface, and no way there was calculated. So that state's energy isn't that of binding on top. With 3 Cl and 1 DME, 2 of the surface's own O have changed site. That state's energy includes this, on which the methods can differ much. By a learned potential, the surface with 3 Cl and 1 DME on its Y atom and 3 H on its O atoms is metastable by about 1.1 eV.", "r²SCAN+rVV10": 6.47, "HSE06-D3(BJ)": 6.63, "rev-vdW-DF2": 5.79, "RPBE": 3.35, "ωB97M-V": 6.88}, {"member": "bare α-Al₂O₃(0001)", "note": "[Al with 3 Cl and 1 DME, 3 H] → [vacancy, 3 H] + AlCl₃(DME). With 3 Cl and 1 DME, the Al atom has moved 4.5 Å from its site, and is already partly removed. In r²SCAN+rVV10 the last DME's uptake costs energy. Only forms that hold it on this Al atom were counted, so that state may be a forced one, whose energy includes the cost of opening the site, or a lower form was missed. The bonds that tie the atom to the surface fall from 3 to 1. By a learned potential, the surface with 3 Cl and 1 DME on its Al atom and 3 H on its O atoms is metastable by about 2.7 eV.", "r²SCAN+rVV10": 3.6, "HSE06-D3(BJ)": 3.8, "rev-vdW-DF2": 3.23, "RPBE": 1.4, "ωB97M-V": 3.65}, {"member": "bare β-Ga₂O₃(010)", "note": "[Ga with 3 Cl and 1 DME, 3 H] → [vacancy, 3 H] + GaCl₃(DME). With 3 Cl and 1 DME, 1 of the surface's own O has changed site. That state's energy includes this, on which the methods can differ much. With 3 Cl and 1 DME, the Ga atom has moved 4.2 Å from its site, and is already partly removed. With 3 Cl and 1 DME, a ligand is mainly bonded to a neighbouring Ga atom. Around the vacancy, 1 of the surface's own O has changed site. That state's energy includes this, on which the methods can differ much. By a learned potential, the surface with 3 Cl and 1 DME on its Ga atom and 3 H on its O atoms is metastable by about 0.9 eV. The whole face can rebuild to a lower form.", "r²SCAN+rVV10": 3.8, "HSE06-D3(BJ)": 3.72, "rev-vdW-DF2": 3.06, "RPBE": 0.62, "ωB97M-V": 3.78}]}, {"quantity": "the energy of the whole removal from this site, in eV", "methods_and_checks": ["A model of a step in thermal atomic layer etching. Materials and reagents are varied systematically, so this pair needn't be a known or workable etch. Each value is the energy of its equation's right side less the left, so a large positive one is a very unfavourable step. What isn't in square brackets is a gas. Each gas is the one written molecule, though some would condense or form dimers, as those of Al and Ga do strongly. Plane-wave PAW DFT, with no zero-point terms. Learned potentials proposed the structures, r²SCAN+rVV10 converged them, and any other method is a single point on those. RPBE has no dispersion term, so can put a state that dispersion binds, as it does a large adsorbed molecule, far too high. This sort of step hasn't been checked against measurements on surfaces. With two or more ligands on the atom, one search alone can miss a far lower form. "], "members": [{"member": "bare bixbyite In₂O₃(111)", "note": "[surface] + 3 HCl + DME → [vacancy, 3 H] + InCl₃(DME).", "r²SCAN+rVV10": -2.62, "HSE06-D3(BJ)": -2.59, "rev-vdW-DF2": -2.34, "RPBE": -1.98, "ωB97M-V": -2.64}, {"member": "bare bixbyite Y₂O₃(111)", "note": "[surface] + 3 HCl + DME → [vacancy, 3 H] + YCl₃(DME).", "r²SCAN+rVV10": -2.32, "HSE06-D3(BJ)": -2.19, "rev-vdW-DF2": -2.04, "RPBE": -1.99, "ωB97M-V": -2.23}, {"member": "bare α-Al₂O₃(0001)", "note": "[surface] + 3 HCl + DME → [vacancy, 3 H] + AlCl₃(DME).", "r²SCAN+rVV10": -2.86, "HSE06-D3(BJ)": -2.6, "rev-vdW-DF2": -2.51, "RPBE": -2.01, "ωB97M-V": -2.73}, {"member": "bare β-Ga₂O₃(010)", "note": "[surface] + 3 HCl + DME → [vacancy, 3 H] + GaCl₃(DME). Around the vacancy, 1 of the surface's own O has changed site. That state's energy includes this, on which the methods can differ much. The whole face can rebuild to a lower form.", "r²SCAN+rVV10": -5.05, "HSE06-D3(BJ)": -5.0, "rev-vdW-DF2": -4.65, "RPBE": -4.33, "ωB97M-V": -5.02}], "agreement": {"margin": 0.03, "all methods but RPBE": {"on_each_member's_sign": {"agree": 4, "disagree": 0}, "on_each_pair's_order": {"agree": 5, "disagree": 0, "too_close_to_tell": 1}}, "all methods": {"on_each_member's_sign": {"agree": 4, "disagree": 0}, "on_each_pair's_order": {"agree": 3, "disagree": 0, "too_close_to_tell": 3}}, "HSE06-D3(BJ) against r²SCAN+rVV10": {"on_each_member's_sign": {"agree": 4, "disagree": 0}, "on_each_pair's_order": {"agree": 5, "disagree": 0, "too_close_to_tell": 1}, "mean_difference": 0.117, "mean_absolute_difference_as_percent_of_the_mean_size": 3.7, "mean_absolute_difference_in_changes_between_members_as_percent_of_their_mean_size": 9.1}, "rev-vdW-DF2 against r²SCAN+rVV10": {"on_each_member's_sign": {"agree": 4, "disagree": 0}, "on_each_pair's_order": {"agree": 6, "disagree": 0}, "mean_difference": 0.327, "mean_absolute_difference_as_percent_of_the_mean_size": 10.2, "mean_absolute_difference_in_changes_between_members_as_percent_of_their_mean_size": 5.1}, "ωB97M-V against r²SCAN+rVV10": {"on_each_member's_sign": {"agree": 4, "disagree": 0}, "on_each_pair's_order": {"agree": 6, "disagree": 0}, "mean_difference": 0.0575, "mean_absolute_difference_as_percent_of_the_mean_size": 2.1, "mean_absolute_difference_in_changes_between_members_as_percent_of_their_mean_size": 6.0}, "RPBE against r²SCAN+rVV10": {"on_each_member's_sign": {"agree": 4, "disagree": 0}, "on_each_pair's_order": {"agree": 3, "disagree": 0, "too_close_to_tell": 3}, "mean_difference": 0.635, "mean_absolute_difference_as_percent_of_the_mean_size": 19.8, "mean_absolute_difference_in_changes_between_members_as_percent_of_their_mean_size": 19.5}}}, {"quantity": "the energy of the whole removal from the bulk crystal, in eV", "methods_and_checks": ["A model of a step in thermal atomic layer etching. Materials and reagents are varied systematically, so this pair needn't be a known or workable etch. Each value is the energy of its equation's right side less the left, so a large positive one is a very unfavourable step. What isn't in square brackets is a gas. Each gas is the one written molecule, though some would condense or form dimers, as those of Al and Ga do strongly. Plane-wave PAW DFT, with no zero-point terms. Learned potentials proposed the structures, r²SCAN+rVV10 converged them, and any other method is a single point on those. RPBE has no dispersion term, so can put a state that dispersion binds, as it does a large adsorbed molecule, far too high. This sort of step hasn't been checked against measurements on surfaces. With two or more ligands on the atom, one search alone can miss a far lower form. "], "members": [{"member": "bare bixbyite In₂O₃(111)", "note": "[In's share of the crystal] + 3 HCl + DME → InCl₃(DME) + 1.5 H₂O. It doesn't depend on the face.", "r²SCAN+rVV10": -1.39, "HSE06-D3(BJ)": -1.45, "rev-vdW-DF2": -1.41, "RPBE": -1.66, "ωB97M-V": -1.46}, {"member": "bare bixbyite Y₂O₃(111)", "note": "[Y's share of the crystal] + 3 HCl + DME → YCl₃(DME) + 1.5 H₂O. It doesn't depend on the face.", "r²SCAN+rVV10": -0.9, "HSE06-D3(BJ)": -0.79, "rev-vdW-DF2": -0.79, "RPBE": -1.11, "ωB97M-V": -0.85}, {"member": "bare α-Al₂O₃(0001)", "note": "[Al's share of the crystal] + 3 HCl + DME → AlCl₃(DME) + 1.5 H₂O. It doesn't depend on the face.", "r²SCAN+rVV10": 0.07, "HSE06-D3(BJ)": 0.17, "rev-vdW-DF2": 0.06, "RPBE": -0.3, "ωB97M-V": 0.11}, {"member": "bare β-Ga₂O₃(010)", "note": "[Ga's share of the crystal] + 3 HCl + DME → GaCl₃(DME) + 1.5 H₂O. It doesn't depend on the face.", "r²SCAN+rVV10": -1.07, "HSE06-D3(BJ)": -1.13, "rev-vdW-DF2": -1.13, "RPBE": -1.4, "ωB97M-V": -1.09}], "agreement": {"margin": 0.03, "all methods but RPBE": {"on_each_member's_sign": {"agree": 4, "disagree": 0}, "on_each_pair's_order": {"agree": 6, "disagree": 0}}, "all methods": {"on_each_member's_sign": {"agree": 3, "disagree": 1}, "on_each_pair's_order": {"agree": 6, "disagree": 0}}, "HSE06-D3(BJ) against r²SCAN+rVV10": {"on_each_member's_sign": {"agree": 4, "disagree": 0}, "on_each_pair's_order": {"agree": 6, "disagree": 0}, "mean_difference": 0.0225, "mean_absolute_difference_as_percent_of_the_mean_size": 9.6, "mean_absolute_difference_in_changes_between_members_as_percent_of_their_mean_size": 14.7}, "rev-vdW-DF2 against r²SCAN+rVV10": {"on_each_member's_sign": {"agree": 4, "disagree": 0}, "on_each_pair's_order": {"agree": 6, "disagree": 0}, "mean_difference": 0.005, "mean_absolute_difference_as_percent_of_the_mean_size": 5.8, "mean_absolute_difference_in_changes_between_members_as_percent_of_their_mean_size": 11.4}, "ωB97M-V against r²SCAN+rVV10": {"on_each_member's_sign": {"agree": 4, "disagree": 0}, "on_each_pair's_order": {"agree": 6, "disagree": 0}, "mean_difference": 0.0, "mean_absolute_difference_as_percent_of_the_mean_size": 5.2, "mean_absolute_difference_in_changes_between_members_as_percent_of_their_mean_size": 9.2}, "RPBE against r²SCAN+rVV10": {"on_each_member's_sign": {"agree": 3, "disagree": 1}, "on_each_pair's_order": {"agree": 6, "disagree": 0}, "mean_difference": -0.295, "mean_absolute_difference_as_percent_of_the_mean_size": 34.4, "mean_absolute_difference_in_changes_between_members_as_percent_of_their_mean_size": 11.9}}}]}